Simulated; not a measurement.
{"formula": "Sc4RuIn", "space_group": "C2/c", "property": "orbital make-up of the electronic states", "method": {"name": "r²SCAN, with Löwdin's projections of the states", "program": "our DFT code", "known_error": "In our tests on 61 crystals, our DFT code and VASP agreed within 0.05 eV on a centre and 1 point on a share nine times in ten, but another choice of orbitals often changes a share by 10 to 60% of itself, and typically moves a centre by 0.1 eV, or by 0.3 for an early metal's d and 0.7 for a metal's p."}, "notes": ["Our DFT code projects the states on free atoms' orbitals, made orthogonal by Löwdin's method, and our own script averages over energy, so counts and shares are approximate.", "A shell's centre is the mean energy of the middle 80% of its filled states, over all its element's atoms, and its marks are the means around their 10% and 90% points. Its count includes its share of the bonds, so a formally empty shell has one too.", "Energies are from the Fermi level, and states are counted down to −12 eV, or −17 for Sc 3d, In 5s and In 5p. A shell may have gaps between its marks, so its centre is a mean and needn't be a level. Weight in a distant band can pull a mark far out, and the centre too.", "Densities of states are of both spins, and are converged to about 5%, except beside narrow peaks and in dips. Those at the Fermi level are averaged over about 0.1 eV, so beside a steep edge they take in its tail.", "The rest of the states lies in shells that aren't named, such as most elements' outer s, or in no orbital, as between the atoms. Most metals' empty p shells aren't projected on, so their neighbours' counts and shares take in part of that weight.", "The d shell of Sc is wide enough to take in part of the neighbours' states, so its weight in the filled states and at the Fermi level can be too high.", "These states are calculated without spin–orbit coupling, which would split In 5p."], "caution": "The crystal's structure or ground state is in some doubt; see the notes after the results.", "values": {"filled_shells": {"Sc 3d": {"electrons_per_atom": 1.7, "centre_eV": -1.54, "lower_mark_eV": -3.4, "upper_mark_eV": -0.2}, "Ru 4d": {"electrons_per_atom": 7.5, "centre_eV": -2.54, "lower_mark_eV": -3.5, "upper_mark_eV": -1.3}, "In 5s": {"electrons_per_atom": 1.3, "centre_eV": -5.78, "lower_mark_eV": -6.7, "upper_mark_eV": -3.0}, "In 5p": {"electrons_per_atom": 2.9, "centre_eV": -1.85, "lower_mark_eV": -3.6, "upper_mark_eV": -0.5}}, "states_at_the_fermi_level_per_eV_per_atom": 0.97, "mean_states_per_eV_per_atom_in_ranges_from_the_fermi_level": {"−1.5 to 0 eV": 0.79, "−0.3 to 0 eV": 0.93, "0 to 0.3 eV": 0.97, "0 to 1.5 eV": 1.15}, "shares_at_the_fermi_level_percent": {"Sc 3d": 71, "In 5p": 9, "Ru 4d": 4, "the rest": 16}, "states_at_the_fermi_level_per_eV_per_atom_of_its_element": {"Sc 3d": 1.03, "Ru 4d": 0.24, "In 5s": 0.024, "In 5p": 0.51}}, "structure": {"cell": {"a": 8.222, "b": 12.165, "c": 5.779, "beta": 108.02}, "sites": [["Sc", "8f", 0.108, 0.1666, 0.0508], ["Sc", "8f", 0.22, 0.4225, 0.3806], ["Ru", "4e", 0, 0.0014, 0.25], ["In", "4e", 0, 0.6287, 0.25]], "relaxed_in": "r²SCAN", "starting_structure": "a guess, made by putting other elements into a known structure and scaling its cell"}, "ground_state": {"method": "r²SCAN", "program": "our DFT code", "energy_above_hull_meV_per_atom": 80, "magnetic_order": "ferromagnetic", "kind_of_order_is_decided_in_this_method": false}, "notes_on_the_results": {"notes": ["Within 1.5 eV of the Fermi level the density of states, per eV and atom and averaged over about 0.1 eV, is highest (1.35) at +1.15 eV. Within 1.5 eV of the Fermi level it is lowest (0.55) at −0.65 eV.", "The remaining notes are on the crystal's structure and ground state.", "The magnetic order is undecided, since the lowest states are too close to rank with confidence. DFT often gives a metal weak moments that the real one lacks, so this one's may not be real."]}, "run_times": {"this_property": ["Our DFT code, r²SCAN single point with density of states (12 atoms, 252 k-points, 1,200-point k-mesh for the density of states, spin-polarised): 94 s on 16 vCPUs (AMD EPYC)."]}}